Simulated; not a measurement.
{"formula": "HfTa(AsO4)3", "space_group": "R3c", "property": "band gap", "method": {"name": "HSE06, without phonons or spin–orbit coupling, but for the values that name the coupling", "program": "dft"}, "notes": ["The change that spin–orbit coupling makes to the gap is from HSE06 made self-consistent with it.", "Coordinates of k are in the reciprocal axes of the conventional cell."], "structure": {"cell": {"a": 9.027, "c": 23.809}, "sites": [["Hf", "6a", 0, 0, 0.0026], ["Ta", "6a", 0, 0, 0.2151], ["As", "18b", 0.0588, 0.3837, 0.2764], ["O", "18b", 0.0431, 0.2002, 0.5542], ["O", "18b", 0.0507, 0.196, 0.2624], ["O", "18b", 0.152, 0.469, 0.6232], ["O", "18b", 0.1899, 0.4666, 0.3326]], "relaxed_in": "r²SCAN", "starting_structure": "a guess, made by putting other elements into another crystal's structure, and relaxing or resizing it with learned potentials"}, "values": {"band_gap_eV": 5.76, "gap_type": "indirect, but nearly direct", "valence_top_at": "Γ", "conduction_bottom_at": "zone-boundary point k = (0, 0.5, 1)", "least_direct_gap_eV": 5.78, "least_direct_gap_at": "zone-boundary point k = (0, 0.5, 1)", "band_gap_with_spin_orbit_eV": 5.7, "gap_type_with_spin_orbit": "indirect", "least_direct_gap_with_spin_orbit_eV": 5.73}, "ground_state": {"method": "r²SCAN", "program": "dft", "energy_above_hull_meV_per_atom": 0, "band_gap_eV": 4.56, "band_gap_with_spin_orbit_eV": 4.48, "magnetic_order": "none"}, "notes_on_the_results": {"on_the_method": {"known_error": "In our tests on 35 oxides of early transition metals to which it gave over 4 eV, HSE06's gap was always wider than the measured one, mostly an edge of absorption, by 1.0 eV on average."}}, "run_times": {"this_property": ["HSE06 single point (34 atoms, 2×2×2 k-mesh): 21 s on 16 vCPUs (AMD EPYC).", "HSE06+SOC single point (34 atoms, 2×2×2 k-mesh): 63 s on 32 vCPUs (AMD EPYC).", "Together these used 39 vCPU-minutes."]}}